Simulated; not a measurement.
{"series": "Selective deposition: each precursor on a layer of BuCN [pentanenitrile] on bare Ru(0001)", "what_changes": "the precursor", "about": "These values are gathered from the members' own records, and the series may have further members that aren't given here. A pair of members is compared in the methods that have both. The methods disagree on it if two put it in opposite orders, each by more than any stated margin, and it's otherwise too close to tell if one is within that margin. Signs are counted likewise. A percentage is null where the mean size is within the margin. Agreement between methods doesn't show that they're right.", "quantities": [{"quantity": "the whole precursor's adsorption energy on the full layer, in eV", "methods_and_checks": ["Plane-wave PAW DFT on slabs in the DFT code. Learned potentials proposed the structures, r²SCAN+rVV10 converged them, and any other method is a single point on those. Energies have no zero-point terms. Each member has the fastest of its searched reactions, by transition-state theory at 250 °C and 10 Pa, so the sort can change along the series. A product can fall back until its by-product leaves, or until a further step uses it up, which is assumed to take a second. An H atom that splits off an arriving molecule on a metal is assumed not to return. The layer is one packing in a small periodic cell, on an ideal slab, and a missing molecule repeats in every cell. A real layer has a range of gaps, and boundaries and dirt, and can spread aside to make room. A co-reactant can also change it, as by hydrolysing a silane's remaining ligands. So these numbers don't say whether a real film grows. No barrier in a layer has been checked against a measurement. Forty cases on layers were searched again, from another seed and with twice the effort. In r²SCAN+rVV10, 76 bound states moved by 0.06 eV on average (5% of the binding), and three were lower by 0.2 to 0.9 eV. 126 reactions' tops moved by 0.15 eV (13% of their mean distance from the gas's level): 12 were lower by 0.2 to 1.3 eV, and 14 higher by 0.2 to 1.0. So the fastest rate at 250 °C moved over a hundredfold on 17 of 75 faces. Both searches share their potentials and their rules for sites, and can miss the same path. These are calculated steps on ideal slabs, and no forecast of whether or where a film grows, even where the methods agree. A rule that we built on such steps called 22 of 50 published cases of selective deposition rightly (44%), where always saying “no selectivity” gets 25."], "members": [{"member": "Hf(NMe₂)₄ [tetrakis(dimethylamido)hafnium]", "r²SCAN+rVV10": -0.87, "rev-vdW-DF2": -0.68, "optB88-vdW": -1.0}, {"member": "HfCl₄ [hafnium tetrachloride]", "r²SCAN+rVV10": -2.29, "rev-vdW-DF2": -1.92, "optB88-vdW": -2.16}, {"member": "Ru(tmm)(CO)₃ [tricarbonyl(trimethylenemethane)ruthenium]", "r²SCAN+rVV10": -0.73, "rev-vdW-DF2": -0.61, "optB88-vdW": -0.85}]}, {"quantity": "the energy of the fastest reaction's top on the full layer, from the reactants, in eV"}, {"quantity": "the whole precursor's adsorption energy on the layer with one molecule missing, in eV", "methods_and_checks": ["Plane-wave PAW DFT on slabs in the DFT code. Learned potentials proposed the structures, r²SCAN+rVV10 converged them, and any other method is a single point on those. Energies have no zero-point terms. Each member has the fastest of its searched reactions, by transition-state theory at 250 °C and 10 Pa, so the sort can change along the series. A product can fall back until its by-product leaves, or until a further step uses it up, which is assumed to take a second. An H atom that splits off an arriving molecule on a metal is assumed not to return. The layer is one packing in a small periodic cell, on an ideal slab, and a missing molecule repeats in every cell. A real layer has a range of gaps, and boundaries and dirt, and can spread aside to make room. A co-reactant can also change it, as by hydrolysing a silane's remaining ligands. So these numbers don't say whether a real film grows. No barrier in a layer has been checked against a measurement. Forty cases on layers were searched again, from another seed and with twice the effort. In r²SCAN+rVV10, 76 bound states moved by 0.06 eV on average (5% of the binding), and three were lower by 0.2 to 0.9 eV. 126 reactions' tops moved by 0.15 eV (13% of their mean distance from the gas's level): 12 were lower by 0.2 to 1.3 eV, and 14 higher by 0.2 to 1.0. So the fastest rate at 250 °C moved over a hundredfold on 17 of 75 faces. Both searches share their potentials and their rules for sites, and can miss the same path. These are calculated steps on ideal slabs, and no forecast of whether or where a film grows, even where the methods agree. A rule that we built on such steps called 22 of 50 published cases of selective deposition rightly (44%), where always saying “no selectivity” gets 25."], "members": [{"member": "Hf(NMe₂)₄ [tetrakis(dimethylamido)hafnium]", "r²SCAN+rVV10": -2.06, "rev-vdW-DF2": -1.6, "optB88-vdW": -1.9}, {"member": "HfCl₄ [hafnium tetrachloride]", "r²SCAN+rVV10": -3.6, "rev-vdW-DF2": -3.05, "optB88-vdW": -3.14}, {"member": "Ru(tmm)(CO)₃ [tricarbonyl(trimethylenemethane)ruthenium]", "r²SCAN+rVV10": -3.35, "rev-vdW-DF2": -2.82, "optB88-vdW": -2.81}]}, {"quantity": "the energy of the fastest reaction's top on the layer with one molecule missing, from the reactants, in eV"}]}